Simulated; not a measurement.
{"material": "amorphous Si₉₂Sc₈ oxide", "family": "silicate, aluminate and oxynitride glasses", "design": {"Al": 0, "Mg": 0, "Sr": 0, "La": 0, "Y": 0, "Sc": 8, "Ta": 0, "Ti": 0, "nitrogen": 0}, "nominal_atomic_percent": {"Si": 31.08, "Sc": 2.7, "O": 66.22}, "method": "One small cell of this glass, which a learned potential quenched from the melt. r²SCAN in the DFT code relaxed the atoms without spin, in a cell whose volume the potential had set, and HSE06 was run on the result. A gap lies between a cell's highest filled and lowest empty levels at Γ, so tail and defect states count. The formation energy is from the elements' crystals and O₂ and N₂ molecules, with no correction. The quench is many orders of magnitude faster than any real melt's, and the glass has no hydrogen or pores, so a deposited film may be denser or lighter. This composition may crystallise or unmix when it is really melted.", "check_against_measurements": "None of these values has been checked against measurements.", "atoms_in_the_cell": {"O": 53, "Sc": 2, "Si": 25}, "shows_crystalline_order": false, "formation_energy_ev_per_atom": -2.954, "r2scan_gap_ev": 5.352, "hse06_gap_ev": 6.575, "relaxation": {"converged": true, "steps": 8, "energy_change_ev": -0.11, "largest_force_left_ev_per_angstrom": 0.035}, "structure_from_the_learned_potential": {"cubic_cell_side_angstrom": 10.649, "positions_angstrom": {"O": [[1.952, 1.856, 9.954], [7.864, 7.326, 3.669], [4.022, 1.522, 0.776], [1.161, 5.758, 6.374], [7.294, 9.256, 9.561], [4.385, 7.652, 1.689], [6.176, 0.027, 0.768], [4.508, 4.999, 6.009], [10.506, 3.537, 6.396], [9.16, 1.072, 2.407], [9.629, 7.152, 5.517], [6.727, 6.531, 5.757], [9.673, 3.655, 2.656], [5.179, 0.788, 3.028], [6.101, 9.418, 7.306], [5.272, 2.748, 7.171], [8.748, 2.353, 4.774], [6.559, 3.078, 9.383], [0.477, 1.746, 3.882], [0.134, 7.867, 10.565], [8.138, 9.086, 1.578], [3.812, 0.239, 7.991], [7.481, 6.633, 1.226], [4.282, 4.695, 8.56], [2.554, 3.461, 6.977], [4.933, 0.275, 5.567], [1.85, 6.768, 1.544], [8.586, 4.902, 5.092], [3.136, 4.005, 0.199], [7.919, 3.273, 7.115], [7.14, 0.951, 8.05], [3.625, 8.811, 6.469], [10.232, 2.453, 0.436], [2.475, 8.944, 0.214], [0.686, 9.985, 9.107], [6.299, 2.594, 1.374], [0.385, 10.464, 0.952], [0.622, 0.356, 6.907], [5.692, 5.258, 3.648], [5.564, 4.901, 0.273], [3.064, 1.61, 4.27], [0.474, 8.265, 7.213], [3.54, 6.533, 10.196], [3.362, 9.617, 3.955], [8.187, 4.145, 0.472], [2.04, 2.662, 2.039], [8.677, 0.423, 10.602], [10.582, 5.164, 0.61], [1.765, 3.887, 4.501], [1.662, 7.822, 4.921], [8.942, 9.728, 7.604], [4.303, 7.191, 4.624], [9.953, 7.16, 2.227]], "Sc": [[5.747, 6.282, 1.994], [2.039, 1.03, 8.195]], "Si": [[4.128, 0.396, 4.183], [8.942, 3.532, 5.887], [5.413, 1.223, 1.505], [0.917, 9.309, 10.574], [6.726, 2.489, 7.891], [9.844, 0.939, 0.926], [0.307, 6.683, 1.057], [3.088, 7.528, 0.778], [10.582, 9.744, 7.618], [9.645, 2.212, 3.446], [8.387, 7.575, 2.137], [6.696, 3.644, 0.213], [7.545, 9.963, 0.344], [7.398, 9.993, 8.102], [9.681, 3.877, 1.036], [3.213, 8.337, 4.966], [4.09, 5.033, 10.099], [5.331, 5.989, 5.03], [1.882, 2.489, 3.641], [2.724, 2.472, 0.56], [4.163, 3.942, 7.151], [8.214, 6.481, 5.033], [1.325, 4.173, 6.052], [4.63, 10.028, 6.905], [0.553, 7.226, 5.972]]}}, "structure_relaxed_by_dft": {"cubic_cell_side_angstrom": 10.649, "positions_angstrom": {"O": [[1.948, 1.797, 9.993], [7.851, 7.362, 3.656], [4.009, 1.481, 0.848], [1.17, 5.795, 6.31], [7.281, 9.286, 9.534], [4.318, 7.655, 1.772], [6.141, 10.579, 0.817], [4.558, 5.078, 6.008], [10.532, 3.565, 6.342], [9.157, 1.061, 2.439], [9.653, 7.206, 5.459], [6.773, 6.597, 5.771], [9.672, 3.637, 2.654], [5.245, 0.796, 3.08], [6.115, 9.405, 7.269], [5.293, 2.802, 7.122], [8.739, 2.373, 4.782], [6.579, 3.049, 9.353], [0.482, 1.765, 3.913], [0.071, 7.822, 10.595], [8.205, 9.055, 1.515], [3.886, 0.248, 8.071], [7.405, 6.661, 1.218], [4.296, 4.707, 8.553], [2.588, 3.549, 6.909], [4.909, 0.346, 5.62], [1.811, 6.716, 1.543], [8.613, 4.947, 5.082], [3.149, 3.951, 0.177], [7.938, 3.312, 7.094], [7.139, 0.96, 7.976], [3.59, 8.891, 6.489], [10.212, 2.418, 0.452], [2.421, 8.893, 0.232], [0.656, 9.916, 9.122], [6.332, 2.515, 1.333], [0.322, 10.42, 0.953], [0.674, 0.308, 6.942], [5.738, 5.357, 3.652], [5.561, 4.83, 0.279], [3.084, 1.654, 4.245], [0.468, 8.243, 7.216], [3.571, 6.501, 10.263], [3.391, 9.665, 3.968], [8.179, 4.12, 0.484], [2.009, 2.671, 2.026], [8.612, 0.459, 10.628], [10.578, 5.112, 0.586], [1.776, 3.929, 4.45], [1.673, 7.886, 4.911], [8.936, 9.729, 7.584], [4.332, 7.27, 4.663], [9.902, 7.053, 2.232]], "Sc": [[5.674, 6.249, 1.943], [2.058, 0.859, 8.292]], "Si": [[4.151, 0.438, 4.207], [8.956, 3.572, 5.861], [5.425, 1.174, 1.53], [0.86, 9.252, 10.597], [6.737, 2.509, 7.84], [9.807, 0.916, 0.95], [0.272, 6.628, 1.063], [3.06, 7.501, 0.825], [10.571, 9.716, 7.612], [9.646, 2.206, 3.466], [8.36, 7.551, 2.123], [6.703, 3.591, 0.192], [7.533, 9.943, 0.335], [7.394, 10.005, 8.073], [9.675, 3.842, 1.04], [3.222, 8.397, 4.984], [4.096, 4.995, 10.096], [5.376, 6.081, 5.037], [1.878, 2.513, 3.629], [2.729, 2.434, 0.579], [4.185, 3.998, 7.114], [8.234, 6.529, 5.01], [1.345, 4.217, 5.998], [4.647, 10.056, 6.929], [0.562, 7.264, 5.935]]}}, "run_times": ["a learned potential's quench at 7 K/ps in LAMMPS, 4 melts to a run, 4 runs (400 to 402 atoms): 3,838 to 4,207 s each on 4 vCPUs (AMD EPYC).", "a learned potential's quench of 6 small cells in LAMMPS (80 atoms): 182 s on 4 vCPUs (AMD EPYC).", "r²SCAN relaxation, 6 runs (80 atoms): 24 to 54 s each on 16 vCPUs (AMD EPYC, Intel Xeon).", "r²SCAN single point, 6 runs (80 atoms): 5 to 13 s each on 16 vCPUs (AMD EPYC, Intel Xeon).", "HSE06 single point, 6 runs (80 atoms): 11 to 41 s each on 16 vCPUs (AMD EPYC, Intel Xeon)."]}